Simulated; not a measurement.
{"capacitor": "A film of polar (Pca2₁) Hf₀.₅Zr₀.₅O₂ (111), 6 cation planes thick, at the polar bulk's lattice, between Ru(0001) electrodes, polarised upwards, with one added H atom just above cation plane 4 (by its place in the cubic fluorite)", "model": "It's a periodic stack at 0 K, which starts as one domain with abrupt, coherent interfaces, though the search may move their outermost anions. One slab of the electrode joins the film's top to the next image's bottom, which shorts the capacitor. The cell's area is 45.3 Å², each plane has 4 of the film's cations, and the electrodes are strained onto it. The alloy is one ordered arrangement, with the same composition in every layer, so its gap can differ from a random alloy's. Unless a change is named, the film starts stoichiometric, with each face ending in a whole plane of O, one for each outermost cation. Its polar axis is at about 55° to its normal. Polarisation is counted from the cubic fluorite's, with every O kept between its two planes of cations.", "method": "Plane-wave PAW DFT in VASP 6.6.1 at 520 eV, with 4 irreducible k-points, Gaussian smearing of 0.15 eV and no spin. For each face the learned potential PET-MAD proposed structures, from a basin-hopping search of the registry and the outermost atoms' places, at one orientation of the electrode. Where it found several low ones, they were ranked by three DFT steps each, in a film of 4 cation planes whose middle was held as in the bulk. The whole stack's atoms and its third cell vector were then relaxed in r²SCAN+rVV10, with PET-MAD proposing the steps. Every other method is a single point on that structure. In that relaxed stack PET-MAD tried 24 places for the atom. After three DFT steps its best starts had 0.00 eV and 0.01 eV over the one that was relaxed in r²SCAN+rVV10, as a neutral cell. The defect repeats every 45 Å² (2.2×10¹⁴ cm⁻²), with its nearest image 7.1 Å away. A defect can trade electrons with the electrodes, and a charged one is then a sheet of charge, which can cost more than a dilute one would. The H comes from H₂ at 0 K, with no zero-point energy or correction of the molecule's binding. Where atoms took each other's sites, the defect is given where it ended. The bands' shifts are those of the electrostatic potential at the cations. A barrier is the distance from the Fermi level to the film's band edge, extrapolated to its outermost cations along the straight line of the electrostatic potential at its middle's atoms, whose slope is the field. In a polar (001) fluorite that line is fitted with a tail from each face, which falls to 31% a plane, so its field is the one that the middle would have without the faces' distortions. r²SCAN+rVV10's edges are those of a crystal that repeats the film's middle, on a Γ-centred mesh and without spin–orbit coupling. A layer's offset is null where it lacks a fifth or more of the bulk's anions.", "known_errors": "These energies have no measured values to be checked against. Faces of nearly the same energy can have very different barriers, and the search can miss a lower one. Between HfO₂, Hf₀.₅Zr₀.₅O₂ and ZrO₂ on one electrode, beyond the usual shift between those films, 30% of the barriers differed by over 0.25 eV (14% of their mean), and the worst by 2.5 eV, which can reverse the change on switching. So such a difference may come from the face that was found, and not from the film or electrode.", "numerical_checks": "The relaxation took 4 DFT points, and left a largest force of 0.027 eV/Å. A single point with spin ended with no moment over 0.05 µB.", "the_film's_bulk": {"lattice": "stress-free", "atoms_in_its_cell": 12, "that_cell's_r²SCAN+rVV10_edges_A": [5.245, 5.035, 5.057], "angles_deg": [90.0, 90.0, 90.0], "gaps_eV": {"r²SCAN+rVV10": 4.59, "PBEsol": 4.03, "LDA": 3.97, "RPBE": 4.14, "TASK": 5.33, "HSE06": 5.75}, "the_polar_phase's_r²SCAN+rVV10_polarisation_across_the_film_uC_per_cm2": 31.9, "its_PBEsol_optical_permittivity": 5.31}, "the_electrodes": {"crystal": "hcp Ru", "face": "Ru(0001)", "r²SCAN+rVV10_bulk_a_b_c_A": [2.699, 2.699, 4.255], "principal_strains_to_fit_the_film_percent": [2.6, -0.1], "atomic_planes": 6, "atoms_in_its_first_plane": {"Ru": 7}}, "energy_to_make_it_eV": {"r²SCAN+rVV10": 0.74, "PBEsol": 0.57, "LDA": 0.42, "RPBE": 0.98, "the_methods_agree_in_sign": "yes", "PBEsol_on_a_finer_k-mesh": 0.58}, "without_the_defect": {"outcome": "It stays polar, with 109% of the bulk's polarisation across its middle.", "r²SCAN+rVV10_barriers_at_the_bottom_and_top_eV": {"for_electrons": [1.82, 2.02], "for_holes": [2.77, 2.56]}, "r²SCAN+rVV10_upward_field_MV_per_cm": 1.4}, "r²SCAN+rVV10_surroundings": {"the_moved_or_added_atom": {"height_above_the_bottom_cation_plane_A": 10.31, "its_nearest_atoms_A": "O 0.97; O 1.89; O 2.25; Hf 2.41; O 2.42; O 2.48; Hf 2.48; O 2.62", "Bader_charge_e": 0.61}, "electrons_that_the_electrode's_own_atoms_gain_at_the_bottom_and_top_by_Bader": [0.08, 0.23], "cation_planes_from_the_bottom": {"height_A": [0.0, 2.97, 5.92, 8.86, 11.92, 14.85], "cations'_offset_above_their_layer's_anions_A": [0.13, 0.16, 0.15, 0.15, 0.27, 0.33], "that_offset_in_the_bulk_A": [0.17, 0.17, 0.17, 0.17, 0.17, 0.17], "states_at_the_Fermi_level_per_eV_and_cation": [0.092, 0.0056, 0.00031, 0.00034, 0.0077, 0.14], "cations'_mean_Bader_charge_e": [2.56, 2.67, 2.67, 2.67, 2.66, 2.47], "that_offset_without_the_defect_A": [0.16, 0.19, 0.18, 0.18, 0.18, 0.23], "the_defect's_shift_of_the_bands_against_the_Fermi_level_eV": [-0.07, -0.19, -0.32, -0.45, -0.42, -0.08]}}, "r²SCAN+rVV10_structure": {"formula": "O48Hf12Zr12Ru42H1", "cell_A": [[-3.486, 6.227, 0.0], [-7.27, 0.0, 0.0], [1.653, 1.511, 30.846]], "only_these_atoms_are_printed": "those within 4.5 Å of the defect", "atoms_x_y_z_A": "Zr -1.40 1.19 5.97; O -6.92 0.01 6.50; O -3.20 1.03 6.90; O -7.58 4.66 7.68; O -8.06 1.75 7.97; O -3.02 4.22 8.04; O -5.33 1.24 8.20; Hf -6.96 0.00 8.62; O -5.16 5.46 8.67; Zr -3.52 0.11 8.84; Zr -4.89 3.32 8.95; Hf -8.63 3.38 9.05; O -3.14 2.13 9.48; O -8.77 5.47 9.79; O -6.69 3.17 9.87; H -1.35 0.73 10.31; O -0.42 0.60 10.55; O -4.26 3.94 10.87; O -3.00 0.10 11.00; O -8.82 3.35 11.19; O -5.22 1.32 11.57; Hf -3.27 2.19 11.69; Zr -7.00 2.29 11.89; Zr -8.38 5.42 11.94; Hf -4.89 5.42 12.16; O -6.61 4.24 12.49; O -1.50 1.33 12.72; O -10.19 5.42 12.80; O -6.60 2.20 13.97; O -5.04 5.52 14.27"}, "run_times": ["r²SCAN+rVV10 relaxation of the film's bulk crystal in VASP (12 atoms): 830 s on 32 vCPUs (AMD EPYC).", "r²SCAN+rVV10, PBEsol, LDA, RPBE, TASK band edges of the film's bulk crystal in VASP (12 atoms): 117 s on 32 vCPUs (AMD EPYC).", "HSE06 band edges of the film's bulk crystal in VASP (12 atoms): 3,415 s on 32 vCPUs (AMD EPYC).", "r²SCAN+rVV10 Berry phases and PBEsol optical permittivity of the film's bulk crystal in VASP (12 atoms): 938 s on 32 vCPUs (AMD EPYC).", "r²SCAN+rVV10 relaxation of an electrode's bulk crystal in VASP (2 atoms): 217 s on 16 vCPUs (AMD EPYC).", "r²SCAN+rVV10 relaxation and single points of a molecule in VASP (2 atoms): 117 s on 16 vCPUs (AMD EPYC).", "search for an interface's structure with the learned potential PET-MAD, 2 runs (78 atoms): 348 to 415 s each on 32 vCPUs (AMD EPYC).", "first relaxation of a capacitor with the learned potential PET-MAD, 5 runs (90 to 114 atoms): 17 to 27 s each on 8 vCPUs (AMD EPYC, Intel Xeon).", "r²SCAN+rVV10 relaxation of a capacitor in VASP, with steps from PET-MAD, 7 runs (90 to 115 atoms): 1,007 to 2,867 s each on 32 vCPUs (AMD EPYC, Intel Xeon).", "search for a defect's site with the learned potential PET-MAD (114 atoms): 92 s on 32 vCPUs (Intel Xeon).", "r²SCAN+rVV10 single point of a capacitor in VASP, with Bader charges by critic2, 2 runs (114 to 115 atoms): 701 to 1,090 s each on 32 vCPUs (AMD EPYC, Intel Xeon).", "PBEsol, LDA, RPBE single points of a capacitor in VASP, 2 runs (114 to 115 atoms): 815 to 1,091 s each on 32 vCPUs (AMD EPYC, Intel Xeon).", "PBEsol single point of a capacitor in VASP, 2 runs (114 to 115 atoms): 1,029 to 1,480 s each on 32 vCPUs (AMD EPYC).", "r²SCAN+rVV10 single point of a capacitor with spin in VASP, 2 runs (114 to 115 atoms): 1,820 to 1,870 s each on 32 vCPUs (AMD EPYC, Intel Xeon).", "TASK single point of a capacitor in VASP (114 atoms): 727 s on 32 vCPUs (Intel Xeon).", "r²SCAN+rVV10 band edges and Berry phase of a crystal that repeats the film's middle in VASP (12 atoms): 73 s on 32 vCPUs (AMD EPYC)."]}